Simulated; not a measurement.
{"material": "Pm-3m ScAl₃(111) on P-3m1 La₂O₃(0001)", "family": "metals on semiconductors and insulators", "design": {"substrate": "La2O3", "film": "ScAl3", "fit": 1}, "method": "One abrupt interface between two stoichiometric slabs in vacuum, at 0 K, with the film strained to the substrate. Indices are on the axes of each space group's standard setting. Each crystal was relaxed beforehand in r²SCAN+rVV10 in VASP. The learned potential PET-MAD ranked its faces and endings, and with D3 chose the arrangement, and but for magnetic metals and some other magnets set the film's thinning and inner displacements and each slab's far face, which DFT holds as they are. r²SCAN+rVV10 in our DFT code (PAW, 480 eV, dipole correction) relaxed up to 6 Å on each side of the interface, and the same atoms of each slab alone, for up to three pairs of endings. The values are those of the pair with the highest work of separation less the cost of its two cuts, which is the potential's less what the bare slabs gain in DFT. Band edges are those of the unstrained bulk crystals in HSE06, plus any spin–orbit shift from r²SCAN in VASP, lined up by the atoms' potentials in each slab's middle, and followed to the interface along any field there.", "check_against_measurements": {"summary": "The barriers were compared with published measurements on 249 pairs, whatever face was measured and with a pair's two barriers related by its measured gap, and were 0.45 eV off for electrons and 0.53 for holes (root mean square), with the largest misses on wide gaps. Their differences between two substrates under one metal beat predicting none, though for electrons only narrowly without the gaps of over 5 eV, but those between two metals on one substrate didn't: they were 0.44 eV off against 0.38, though 70% of those measured at 0.2 eV or more had the right sign. The works were compared with those of 62 pairs, mostly from liquid drops on ceramics or glass and then raised by 28% (the median by which the solid metals' calculated surface energies exceed their liquids' measured surface tensions), and were 0.76 J/m² too high on average, most of all on nitrides, SiC and diamond, and their differences were worse than predicting none (1.04 against 0.54 J/m²). The dipole is unchecked. Where two metals' barriers were calculated to differ by 0.65 eV or more, the measured difference was typically a third of that, so a ranking of metals is the calculation's, and may not hold in real contacts. The 25 electron barriers that were calculated at 0.6 eV or less, with 1.5 eV or more for holes, were 0.5 eV too low on average. About a fifth of the library was added after this comparison: most of its magnets, ordered alloys and semimetals, every crystal of over 24 atoms, and those with Pr, Nd or a noble gas. Eleven electron barriers with those metals, seven of them Cr's, were then 0.77 eV off, or 0.43 without Cr on BN, which was 2.2 eV too low. Three more were stopped unfinished.", "properties": {"electron barrier": {"bar": "missed, with an error in a change of substrate of 0.63 eV, against a bar of 0.40 and 1.31 for predicting no change", "least_change_taken_as_resolved": "0.65 eV"}, "hole barrier": {"bar": "missed, with an error in a change of substrate of 0.80 eV, against a bar of 0.40 and 1.71 for predicting no change", "least_change_taken_as_resolved": "0.8 eV"}}, "failed": {"a barrier's change between two metals on one substrate": "an error of 0.44 eV, against a bar of 0.40 and 0.38 for predicting no change", "work of separation": "an error in a change of 1.04 J/m², against a bar of 0.45 and 0.54 for predicting no change"}}, "known_limit": "Against measurements of liquid metals on crystals with a gap, this method's works of separation did worse than predicting no change. They are those of ideal, clean faces, and can be many times the measured ones, above all on diamond, SiC and nitrides.", "warnings": ["Nothing tests how far the two crystals would react in time, or whether this interface could be grown. Other faces, endings or oxygen contents can give very different values."], "substrate": {"formula": "La2O3", "space_group": "P-3m1", "lattice_lengths_A": [3.924, 3.924, 6.077], "face": "(0001)", "cells_in_the_ending": 1, "outer_planes_before_relaxing": "O, La at 0.7 Å, O at 2.1 Å", "on_the_relaxed_bare_face": "each element's outermost atom lies at a depth of 0.0 Å for O and 0.6 Å for La", "hse06_gap_eV": 5.27, "r2scan_rvv10_gap_without_spin_orbit_coupling_eV": 4.18, "spin_orbit_coupling_included": true, "bare_ionisation_energy_eV": 6.37, "bare_electron_affinity_eV": 1.09}, "film": {"formula": "ScAl3", "space_group": "Pm-3m", "lattice_lengths_A": [4.079, 4.079, 4.079], "face": "(111)", "cells_in_the_ending": 1, "outer_planes_before_relaxing": "ScAl₃, ScAl₃ at 2.4 Å", "on_the_relaxed_bare_face": "each element's outermost atom lies at a depth of 0.0 Å for Al and 0.2 Å for Sc", "note": "The lattice lengths are the unstrained crystal's, and the bare levels the strained film's.", "bare_work_function_eV": 4.35}, "fit": "4 cells of ScAl₃(111) on 9 of La₂O₃(0001), with [01-1] along [11-20], in 120.0 Å² and 215 atoms; the film is strained by +2.0% and +2.0% in the plane and −0.8% along its normal", "values": {"electron_barrier_eV": 1.06, "hole_barrier_eV": 4.22, "work_of_separation_J_per_m2": 1.06, "shortest_distance_across_A": 1.92, "interface_dipole_eV": 2.2}, "standard_errors": {}, "definitions": {"electron_barrier_eV": "The substrate's conduction edge less the Fermi level.", "hole_barrier_eV": "The Fermi level less the substrate's valence edge.", "work_of_separation_J_per_m2": "The energy to part the interface into two relaxed slabs, with the film still strained.", "shortest_distance_across_A": "The shortest distance between an atom of the substrate and one of the film.", "interface_dipole_eV": "How far joining raises the film's levels against the substrate's, from where a common vacuum level puts them."}, "search": ["the learned potential PET-MAD, with D3's dispersion, relaxed 32 placings, and has a work of separation of 1.28 J/m² for this one", "La₂O₃ ends, before relaxing and in one cell of its face, in O, La at 0.7 Å, O at 2.1 Å", "ScAl₃ ends, before relaxing and in one cell of its face, in ScAl₃, ScAl₃ at 2.4 Å"], "other_endings": [], "bonding": "shortest distance across 1.92 Å (Al–O, the film's atom first); contacts within 1.17 times their covalent radii and 0.7 Å of both atoms' shortest: Al–O 5.0 per nm² at 1.92–1.93 Å, Sc–O 5.8 per nm² at 2.25–2.58 Å, Al–La 7.5 per nm² at 3.08–3.64 Å, Sc–La 2.5 per nm² at 3.20 Å", "structure": {"cell_A": [[11.772, 0.0, 0.0], [-5.886, 10.195, 0.0], [0.0, 0.0, 43.2]], "symbols": "O La O La O O La O La O O La O La O O La O La O O La O La O O La O La O O La O La O O La O La O O La O La O O La O La O O La O La O O La O La O O La O La O O La O La O O La O La O O La O La O O La O La O O La O La O O La O La O O La O La O O La O La O O La O La O O La O La O O La O La O O La O La O O La O La O O La O La O Sc Al Al Al Sc Al Al Al Sc Al Al Al Sc Al Al Al Sc Al Al Al Sc Al Al Al Sc Al Al Al Sc Al Al Al Sc Al Al Al Sc Al Al Al Sc Al Al Al Sc Al Al Al Sc Al Al Al Sc Al Al Al Sc Al Al Al Sc Al Al Al Sc Al Al Al Sc Al Al Al Sc Al Al Al Sc Al Al Al", "substrate_atoms": 135, "positions_from_the_learned_potential_A": [[-0.0, 2.26, 7.53], [1.96, 1.13, 8.16], [0.0, 0.01, 9.69], [-0.0, 2.26, 11.18], [1.96, 1.13, 11.86], [-0.0, 2.27, 13.62], [1.96, 1.13, 14.28], [0.0, 0.0, 15.77], [-0.0, 2.27, 17.26], [1.96, 1.13, 17.92], [-0.02, 2.25, 19.73], [1.95, 1.13, 20.35], [-5.58, 10.0, 21.94], [-0.04, 2.25, 23.27], [1.86, 1.2, 24.5], [-1.96, 5.66, 7.53], [-0.0, 4.53, 8.16], [-1.96, 3.4, 9.69], [-1.96, 5.66, 11.18], [0.0, 4.53, 11.86], [-1.96, 5.66, 13.62], [-0.0, 4.53, 14.28], [-1.96, 3.4, 15.77], [-1.96, 5.66, 17.26], [-0.0, 4.53, 17.92], [-1.96, 5.71, 19.73], [-0.01, 4.52, 20.35], [-1.95, 3.75, 21.95], [-1.97, 5.66, 23.36], [0.02, 4.39, 24.51], [-3.93, 9.06, 7.53], [-1.96, 7.92, 8.16], [-3.92, 6.8, 9.69], [-3.93, 9.06, 11.18], [-1.96, 7.93, 11.86], [-3.92, 9.06, 13.62], [-1.96, 7.93, 14.28], [-3.92, 6.8, 15.77], [-3.92, 9.06, 17.26], [-1.96, 7.93, 17.92], [-3.88, 9.04, 19.73], [-1.96, 7.93, 20.3], [7.77, 6.74, 22.15], [-3.93, 9.05, 23.36], [-1.97, 7.93, 24.03], [3.92, 2.26, 7.53], [5.88, 1.13, 8.16], [3.93, 0.01, 9.69], [3.92, 2.26, 11.18], [5.89, 1.13, 11.86], [3.92, 2.27, 13.62], [5.89, 1.13, 14.28], [-1.96, 10.2, 15.77], [3.92, 2.27, 17.26], [5.89, 1.13, 17.92], [3.92, 2.29, 19.8], [5.9, 1.13, 20.35], [3.93, 0.09, 22.15], [3.93, 2.24, 23.49], [6.0, 1.2, 24.51], [1.96, 5.66, 7.53], [3.92, 4.53, 8.16], [1.96, 3.4, 9.69], [1.96, 5.66, 11.18], [3.93, 4.53, 11.86], [1.96, 5.66, 13.62], [3.92, 4.53, 14.28], [1.96, 3.4, 15.77], [1.96, 5.66, 17.26], [3.92, 4.53, 17.92], [1.98, 5.65, 19.79], [3.92, 4.54, 20.43], [1.65, 3.24, 21.94], [1.95, 5.67, 23.48], [3.92, 4.52, 23.05], [-0.0, 9.06, 7.53], [1.96, 7.92, 8.16], [0.0, 6.8, 9.69], [-0.0, 9.06, 11.18], [1.96, 7.93, 11.86], [-0.0, 9.06, 13.62], [1.96, 7.93, 14.28], [-0.0, 6.8, 15.77], [-0.0, 9.06, 17.26], [1.96, 7.93, 17.92], [-0.04, 9.04, 19.72], [1.97, 7.94, 20.35], [0.08, 6.76, 22.15], [-0.01, 9.05, 23.35], [2.09, 7.98, 24.5], [7.85, 2.26, 7.53], [9.81, 1.13, 8.16], [7.85, 0.01, 9.69], [7.85, 2.26, 11.18], [9.81, 1.13, 11.86], [7.85, 2.27, 13.62], [9.81, 1.13, 14.28], [1.96, 10.2, 15.77], [7.85, 2.27, 17.26], [9.81, 1.13, 17.92], [7.87, 2.25, 19.73], [9.81, 1.13, 20.32], [1.65, 10.03, 21.95], [7.88, 2.23, 23.27], [9.81, 1.12, 22.78], [5.88, 5.66, 7.53], [7.85, 4.53, 8.16], [5.89, 3.4, 9.69], [5.88, 5.66, 11.18], [7.85, 4.53, 11.86], [5.89, 5.66, 13.62], [7.85, 4.53, 14.28], [5.89, 3.4, 15.77], [5.89, 5.66, 17.26], [7.85, 4.53, 17.92], [5.87, 5.65, 19.79], [7.85, 4.52, 20.35], [6.2, 3.25, 21.96], [5.9, 5.65, 23.48], [7.85, 4.4, 24.5], [3.92, 9.06, 7.53], [5.88, 7.92, 8.16], [3.93, 6.8, 9.69], [3.92, 9.06, 11.18], [5.89, 7.93, 11.86], [3.92, 9.06, 13.62], [5.89, 7.93, 14.28], [3.92, 6.8, 15.77], [3.92, 9.06, 17.26], [5.89, 7.93, 17.92], [3.92, 9.09, 19.73], [5.88, 7.94, 20.34], [3.91, 7.13, 21.94], [3.93, 9.1, 23.27], [5.78, 7.98, 24.5], [-1.96, 4.52, 35.6], [3.93, 9.65, 35.67], [-0.51, 1.96, 35.67], [8.38, 1.95, 35.67], [6.88, 2.82, 33.25], [9.82, 2.81, 33.3], [8.36, 0.28, 33.3], [8.33, 5.38, 33.3], [9.82, 1.12, 30.94], [-1.95, 6.22, 30.94], [8.35, 3.67, 30.94], [-0.48, 3.68, 30.94], [-1.95, 4.55, 28.53], [3.93, 9.64, 28.6], [-0.49, 1.97, 28.6], [8.36, 1.97, 28.6], [6.85, 2.84, 26.28], [9.82, 2.68, 26.35], [8.46, 0.34, 26.35], [8.18, 5.37, 26.12], [0.98, 9.62, 35.6], [0.99, 4.56, 35.67], [2.43, 7.06, 35.67], [-0.45, 7.05, 35.67], [-1.95, 7.92, 33.25], [0.99, 7.91, 33.3], [-0.47, 5.38, 33.3], [5.39, 0.28, 33.3], [0.99, 6.22, 30.94], [6.88, 1.12, 30.94], [-0.48, 8.77, 30.94], [2.46, 8.77, 30.94], [0.96, 9.61, 28.53], [0.98, 4.53, 28.59], [2.45, 7.08, 28.6], [-0.51, 7.09, 28.58], [-1.96, 7.93, 26.12], [1.08, 7.79, 26.11], [-0.32, 5.37, 26.11], [5.32, 0.42, 26.11], [3.93, 4.52, 35.6], [-1.96, 9.65, 35.67], [5.37, 1.96, 35.67], [2.49, 1.95, 35.67], [0.99, 2.82, 33.25], [3.93, 2.81, 33.3], [2.47, 0.28, 33.3], [2.45, 5.38, 33.3], [3.93, 1.12, 30.94], [3.93, 6.22, 30.94], [2.46, 3.67, 30.94], [5.4, 3.68, 30.94], [3.93, 4.52, 28.82], [-1.95, 9.59, 28.58], [5.41, 1.96, 28.6], [2.45, 1.96, 28.6], [1.02, 2.85, 26.27], [3.93, 2.95, 26.52], [2.53, 0.43, 26.11], [2.57, 5.31, 26.51], [-4.9, 9.62, 35.6], [6.87, 4.56, 35.67], [-3.46, 7.06, 35.67], [5.44, 7.05, 35.67], [3.93, 7.92, 33.25], [6.88, 7.91, 33.3], [5.42, 5.38, 33.3], [11.28, 0.28, 33.3], [6.88, 6.22, 30.94], [0.99, 1.12, 30.94], [5.41, 8.77, 30.94], [-3.43, 8.77, 30.94], [-4.87, 9.61, 28.53], [6.89, 4.53, 28.59], [-3.4, 7.09, 28.58], [5.41, 7.08, 28.6], [3.93, 7.89, 26.28], [6.78, 7.78, 26.11], [5.29, 5.31, 26.51], [11.17, 0.34, 26.34]], "relaxed_positions_A": [[-0.0, 2.26, 7.53], [1.96, 1.13, 8.16], [0.0, 0.01, 9.69], [-0.0, 2.26, 11.18], [1.96, 1.13, 11.86], [0.0, 2.27, 13.62], [1.96, 1.13, 14.28], [0.0, 0.0, 15.77], [0.0, 2.27, 17.26], [1.96, 1.13, 17.92], [-0.03, 2.25, 19.7], [1.95, 1.13, 20.38], [-5.59, 10.02, 21.89], [-0.03, 2.24, 23.3], [1.87, 1.21, 24.47], [-1.96, 5.66, 7.53], [-0.0, 4.53, 8.16], [-1.96, 3.4, 9.69], [-1.96, 5.66, 11.18], [0.0, 4.53, 11.86], [-1.96, 5.66, 13.62], [0.0, 4.53, 14.28], [-1.96, 3.4, 15.77], [-1.96, 5.66, 17.26], [0.0, 4.53, 17.92], [-1.96, 5.72, 19.7], [-0.0, 4.52, 20.38], [-1.96, 3.74, 21.89], [-1.96, 5.67, 23.38], [0.03, 4.39, 24.5], [-3.93, 9.06, 7.53], [-1.96, 7.92, 8.16], [-3.92, 6.8, 9.69], [-3.93, 9.06, 11.18], [-1.96, 7.93, 11.86], [-3.92, 9.06, 13.62], [-1.96, 7.93, 14.28], [-3.92, 6.8, 15.77], [-3.92, 9.06, 17.26], [-1.96, 7.93, 17.92], [-3.87, 9.03, 19.7], [-1.96, 7.93, 20.35], [7.74, 6.72, 22.05], [-3.91, 9.06, 23.37], [-1.96, 7.93, 23.88], [3.92, 2.26, 7.53], [5.88, 1.13, 8.16], [3.93, 0.01, 9.69], [3.92, 2.26, 11.18], [5.89, 1.13, 11.86], [3.92, 2.27, 13.62], [5.89, 1.13, 14.28], [-1.96, 10.2, 15.77], [3.92, 2.27, 17.26], [5.89, 1.13, 17.92], [3.92, 2.29, 19.76], [5.89, 1.13, 20.38], [3.93, 0.13, 22.05], [3.93, 2.26, 23.5], [5.99, 1.22, 24.49], [1.96, 5.66, 7.53], [3.92, 4.53, 8.16], [1.96, 3.4, 9.69], [1.96, 5.66, 11.18], [3.93, 4.53, 11.86], [1.96, 5.66, 13.62], [3.92, 4.53, 14.28], [1.96, 3.4, 15.77], [1.96, 5.66, 17.26], [3.92, 4.53, 17.92], [1.99, 5.65, 19.76], [3.92, 4.53, 20.48], [1.66, 3.22, 21.9], [1.96, 5.67, 23.51], [3.92, 4.53, 22.99], [-0.0, 9.06, 7.53], [1.96, 7.92, 8.16], [0.0, 6.8, 9.69], [-0.0, 9.06, 11.18], [1.96, 7.93, 11.86], [0.0, 9.06, 13.62], [1.96, 7.93, 14.28], [0.0, 6.8, 15.77], [0.0, 9.06, 17.26], [1.96, 7.93, 17.92], [-0.05, 9.03, 19.7], [1.97, 7.94, 20.38], [0.11, 6.73, 22.06], [-0.01, 9.06, 23.38], [2.1, 7.97, 24.5], [7.85, 2.26, 7.53], [9.81, 1.13, 8.16], [7.85, 0.01, 9.69], [7.85, 2.26, 11.18], [9.81, 1.13, 11.86], [7.85, 2.27, 13.62], [9.81, 1.13, 14.28], [1.96, 10.2, 15.77], [7.85, 2.27, 17.26], [9.81, 1.13, 17.92], [7.88, 2.25, 19.71], [9.81, 1.13, 20.36], [1.66, 10.02, 21.89], [7.88, 2.24, 23.3], [9.81, 1.13, 22.84], [5.88, 5.66, 7.53], [7.85, 4.53, 8.16], [5.89, 3.4, 9.69], [5.88, 5.66, 11.18], [7.85, 4.53, 11.86], [5.89, 5.66, 13.62], [7.85, 4.53, 14.28], [5.89, 3.4, 15.77], [5.89, 5.66, 17.26], [7.85, 4.53, 17.92], [5.86, 5.65, 19.76], [7.85, 4.52, 20.38], [6.19, 3.22, 21.9], [5.89, 5.66, 23.5], [7.82, 4.4, 24.49], [3.92, 9.06, 7.53], [5.88, 7.92, 8.16], [3.93, 6.8, 9.69], [3.92, 9.06, 11.18], [5.89, 7.93, 11.86], [3.92, 9.06, 13.62], [5.89, 7.93, 14.28], [3.92, 6.8, 15.77], [3.92, 9.06, 17.26], [5.89, 7.93, 17.92], [3.92, 9.1, 19.7], [5.88, 7.94, 20.38], [3.93, 7.15, 21.9], [3.93, 9.1, 23.3], [5.77, 7.96, 24.47], [-1.96, 4.52, 35.62], [3.93, 9.66, 35.69], [-0.52, 1.96, 35.69], [8.38, 1.96, 35.69], [6.87, 2.82, 33.26], [9.82, 2.81, 33.32], [8.36, 0.28, 33.32], [8.33, 5.38, 33.32], [9.82, 1.13, 30.96], [-1.96, 6.22, 30.96], [8.35, 3.68, 30.96], [-0.49, 3.68, 30.96], [-1.96, 4.55, 28.51], [3.92, 9.65, 28.61], [-0.51, 1.97, 28.62], [8.35, 1.98, 28.61], [6.82, 2.86, 26.25], [9.8, 2.69, 26.35], [8.46, 0.36, 26.35], [8.18, 5.38, 26.1], [0.98, 9.62, 35.62], [0.98, 4.56, 35.69], [2.43, 7.06, 35.69], [-0.45, 7.06, 35.69], [-1.96, 7.92, 33.26], [0.99, 7.91, 33.32], [-0.47, 5.38, 33.32], [5.39, 0.28, 33.32], [0.99, 6.23, 30.96], [6.87, 1.12, 30.96], [-0.48, 8.77, 30.96], [2.46, 8.78, 30.96], [0.96, 9.61, 28.51], [0.96, 4.53, 28.61], [2.44, 7.09, 28.61], [-0.5, 7.08, 28.58], [-1.97, 7.93, 26.13], [1.05, 7.8, 26.11], [-0.35, 5.38, 26.11], [5.32, 0.42, 26.1], [3.92, 4.52, 35.62], [-1.96, 9.66, 35.69], [5.37, 1.96, 35.69], [2.49, 1.96, 35.69], [0.99, 2.82, 33.26], [3.93, 2.81, 33.32], [2.47, 0.28, 33.32], [2.44, 5.38, 33.32], [3.93, 1.13, 30.96], [3.93, 6.22, 30.96], [2.46, 3.68, 30.96], [5.4, 3.68, 30.96], [3.92, 4.53, 28.8], [-1.96, 9.61, 28.59], [5.41, 1.97, 28.61], [2.45, 1.96, 28.61], [1.01, 2.86, 26.26], [3.92, 2.95, 26.5], [2.53, 0.42, 26.09], [2.55, 5.32, 26.51], [-4.9, 9.62, 35.62], [6.87, 4.56, 35.69], [-3.46, 7.06, 35.69], [5.43, 7.06, 35.69], [3.93, 7.92, 33.26], [6.87, 7.91, 33.32], [5.41, 5.38, 33.32], [11.27, 0.28, 33.32], [6.87, 6.23, 30.96], [0.99, 1.12, 30.96], [5.4, 8.77, 30.96], [-3.43, 8.78, 30.96], [-4.88, 9.61, 28.5], [6.88, 4.53, 28.61], [-3.42, 7.09, 28.59], [5.41, 7.09, 28.61], [3.92, 7.89, 26.26], [6.79, 7.79, 26.09], [5.29, 5.32, 26.5], [11.15, 0.36, 26.33]], "largest_force_eV_per_A": 0.05}, "run_times": ["structure search with the learned potential PET-MAD and D3 (215 atoms): 425 s on 16 vCPUs (AMD EPYC).", "r²SCAN+rVV10 potentials and edges of a bulk crystal in our DFT code (5 atoms): 6 s on 16 vCPUs (AMD EPYC).", "HSE06 band edges of a bulk crystal in our DFT code (5 atoms): 7 s on 16 vCPUs (AMD EPYC).", "r²SCAN+rVV10 relaxation of a slab in our DFT code, 3 runs (80 to 215 atoms): 92 to 770 s each on 16 vCPUs (AMD EPYC, Intel Xeon).", "r²SCAN+rVV10 single point of a slab in our DFT code (215 atoms): 285 s on 60 vCPUs (AMD EPYC).", "r²SCAN+rVV10 single point of a slab in our DFT code, 2 runs (80 to 135 atoms): 27 to 89 s each on 16 vCPUs (AMD EPYC)."]}